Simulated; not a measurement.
{"series": "Core-level shifts of the host's atoms around a guest on a site of In next to Si on a site of In in bixbyite In₂O₃", "what_changes": "the guest and the charge, and with them at times the shape or the kind of site", "about": "These values are gathered from the members' own records, and the series may have further members that aren't given here. A pair of members is compared in the methods that have both. The methods disagree on it if two put it in opposite orders, each by more than any stated margin, and it's otherwise too close to tell if one is within that margin. Signs are counted likewise. A percentage is null where the mean size is within the margin. Agreement between methods doesn't show that they're right.", "quantities": [{"quantity": "the O 1s shift of any O that is bonded to H, or else of the defect's own O, or else of the one whose bonds it changes most, or if our count of bonds finds none, of the one within 5.5 Å that has the largest initial-state shift, against its own site in the perfect crystal (or, if it's on none, the mean of the sites), in eV", "methods_and_checks": ["Each is a ΔSCF shift in VASP, with a whole core hole, on r²SCAN's structure in a cell of 160 sites, and is positive for a higher binding energy. A small v is a vacancy. This method missed its lab check: r²SCAN's shifts of hosts' atoms were a mean 56% off those measured for the same bonds at surfaces, at interfaces and in films, mostly too large at charged defects and too small at neutral ones, and its shifts of guests were 89% off. That of Si–H in silicon had the wrong sign, and no metal's line was checked."], "members": [{"member": "Al_In–Si_In(+1)", "note": "The O is on or near a site of its own, 1.7 Å from the nearest part of the defect, and has 1 Si at 1.69 Å and 2 In at 2.36 to 2.47 Å. The site of In that holds Al is of kind 1 of 2, which has 6 O at 2.18 Å in the perfect crystal. The site of In that holds Si is of kind 2 of 2, which has 6 O at 2.13 to 2.23 Å in the perfect crystal. Another O's initial-state shift in r²SCAN is the other way, -0.48 eV against this one's +0.44.", "r²SCAN": 0.77, "HSE06": 0.75, "PBEsol": 0.67}, {"member": "Ga_In–Si_In(+1)", "note": "The O is on or near a site of its own, 1.7 Å from the nearest part of the defect, and has 1 Si at 1.69 Å and 3 In at 2.37 to 2.50 Å. The site of In that holds Si is of kind 2 of 2, which has 6 O at 2.13 to 2.23 Å in the perfect crystal. The site of In that holds Ga is of kind 2 of 2, which has 6 O at 2.13 to 2.23 Å in the perfect crystal.", "r²SCAN": 0.82, "HSE06": 0.8, "PBEsol": 0.7}, {"member": "Ge_In–Si_In(+2)", "note": "The O is on or near a site of its own, 1.7 Å from the nearest part of the defect, and has 1 Si at 1.69 Å and 2 In at 2.32 to 2.47 Å. The site of In that holds Si is of kind 2 of 2, which has 6 O at 2.13 to 2.23 Å in the perfect crystal. The site of In that holds Ge is of kind 2 of 2, which has 6 O at 2.13 to 2.23 Å in the perfect crystal.", "r²SCAN": 1.14, "HSE06": 1.13, "PBEsol": 1.02}, {"member": "Mg_In–Si_In(0)", "note": "The O is on or near a site of its own, 1.7 Å from the nearest part of the defect, and has 1 Si at 1.66 Å and 2 In at 2.36 Å. The site of In that holds Si is of kind 2 of 2, which has 6 O at 2.13 to 2.23 Å in the perfect crystal. The site of In that holds Mg is of kind 2 of 2, which has 6 O at 2.13 to 2.23 Å in the perfect crystal.", "r²SCAN": 0.23, "HSE06": 0.19, "PBEsol": 0.15}, {"member": "Si_In–Si_In(+2)", "note": "The O is on or near a site of its own, 1.7 Å from the nearest part of the defect, and has 1 Si at 1.69 Å and 2 In at 2.35 to 2.48 Å. The site of In that holds Si is of kind 2 of 2, which has 6 O at 2.13 to 2.23 Å in the perfect crystal. The site of In that holds Si is of kind 2 of 2, which has 6 O at 2.13 to 2.23 Å in the perfect crystal.", "r²SCAN": 1.14, "HSE06": 1.13, "PBEsol": 1.02}], "agreement": {"margin": 0.1, "all methods": {"on_each_member's_sign": {"agree": 5, "disagree": 0}, "on_each_pair's_order": {"agree": 8, "disagree": 0, "too_close_to_tell": 2}}, "HSE06 against r²SCAN": {"on_each_member's_sign": {"agree": 5, "disagree": 0}, "on_each_pair's_order": {"agree": 8, "disagree": 0, "too_close_to_tell": 2}, "mean_difference": -0.02, "mean_absolute_difference_as_percent_of_the_mean_size": 2.4, "mean_absolute_difference_in_changes_between_members_as_percent_of_their_mean_size": 3.2}, "PBEsol against r²SCAN": {"on_each_member's_sign": {"agree": 5, "disagree": 0}, "on_each_pair's_order": {"agree": 8, "disagree": 0, "too_close_to_tell": 2}, "mean_difference": -0.108, "mean_absolute_difference_as_percent_of_the_mean_size": 13.2, "mean_absolute_difference_in_changes_between_members_as_percent_of_their_mean_size": 4.6}}}]}